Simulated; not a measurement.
{"subject": "Diffusion of N along the Σ3 (110) twist boundary of Mo (bcc)", "series": ["Solutes and the host's own atoms diffusing along the Σ3 (110) twist boundary of Mo (bcc), in which the moving element changes", "Diffusion of N along grain boundaries of Mo (bcc), in which the boundary changes", "Diffusion of N along the Σ3 (110) twist boundary of metals, in which the host changes"], "method": "Plane-wave PAW r²SCAN, at a cutoff of 510 eV, with no spin–orbit coupling, zero-point energy, tunnelling or entropy. The periodic cell has 156 sites and one defect, 9.5 Å from its images. Its size is fixed, as are the atoms at its second boundary, 15.6 Å away on one side and 13.5 Å on the other side. The perfect crystal's cell has 128 sites, and meshes that are about as dense. A learned potential proposed the defect's forms and the hops between them, some of several atoms at once, within about 4.5 Å of the boundary. An optimiser of ours then relaxed on r²SCAN's forces the forms that might be lowest, and the forms and saddles of the lowest routes, aiming at 0.03 eV/Å, on 4 k-points and with a Gaussian smearing of 0.25 eV. Those runs had no spin. Hops in which atoms pass from site to site in a ring round the cell were left out. Each relaxed hop was traced from end to end, in steps that move no atom by more than about 1 Å, so a short one may have no points but its ends and its top. No frequencies were calculated. Each energy is a single point on 23 k-points, with a search for lower electronic states, extrapolated from a smearing of 0.15 eV. There the program solves a few k-points and interpolates to the rest, and the search's trials take a coarser mesh. The other methods are such single points on r²SCAN's deciding structures, on 23 k-points, scaled to their own volume of Mo: PBEsol (480 eV, lengths × 0.9932) and RPBE (480 eV, lengths × 1.008). Lengths, charges and moments are r²SCAN's. A route is a chain of hops that carries N on without end, at least partly along the named direction, and its migration barrier is its highest point over that defect's lowest form. Each activation energy counts from the lowest state in its own cell, so where the boundary binds the mover it can have a higher one than the crystal and still carry more. An activation energy adds the cost of forming that defect from the lowest state of N in the same cell, with the host's atoms taken from or given to the perfect crystal. N was made to travel only as an interstitial.", "known_errors": "In random cases without a gap, a second search, twice as hard and on another potential, changed the easiest direction's value by 0.03 eV on average (2% of the mean value), and by over 0.1 eV in 4 of 32, and the other direction's by 0.02 eV on average (1% of the mean value), and by over 0.1 eV in 3 of 32. In tests, mostly of metals' grain boundaries, a new search in a cell of about twice the area changed the easiest direction's value by 0.15 eV on average (8% of the mean value), and by over 0.1 eV in 7 of 12, and the other direction's by 0.13 eV on average (6% of the mean value), and by over 0.1 eV in 3 of 11. One ordered boundary or interface at 0 K isn't a real one, which is more disordered and has many routes.", "lab_check": "This sort missed its lab check, of activation energies in metals. Differences between guests in one metal were off by 0.41 eV, or 148% of their measured size. Differences between metals' self-diffusion were off by 0.50 eV, or 54% of their measured size. Most guests' measurements are of the triple product, which includes segregation, and were compared with the route's top over the guest in the perfect crystal. The median of three of our higher-energy boundaries stood for a polycrystal. Each was taken in its easiest direction, though a real polycrystal needs the harder ones too.", "clean_boundary": {"method": "r²SCAN", "crystal": "bcc", "sigma": 3, "disorientation_deg": 60.0, "energy_J_m2": 0.673, "excess_volume_A": 0.07, "work_of_separation_J_m2": 5.39, "roomiest_hole_radius_A": 1.93, "roomiest_hole_radius_in_the_bulk_A": 1.76, "repeat_in_coincidence_cells": 1, "found_by": "A search of 2,604 trials on interatomic potentials, ranked by the learned PET-MAD, varied the grains' slide, the boundary's number of atoms and its repeat, at the crystal's composition. r²SCAN relaxed the lowest candidates, and this is the lowest of those that ended soundly, or the simplest that ties with it."}, "in_the_perfect_crystal": [{"defect": "N on a site", "searched": {"PET-MAD": {"starts": 5, "forms": 1}, "r²SCAN": {"forms": 1}}, "forms": [{"form": "A", "N": {"neighbours_A": {"Mo": [2.03, 2.12, 2.12, 2.12, 2.12]}, "next_atom_beyond_those_A": 3.45, "Voronoi_volume_A3": 12.8, "from_the_nearest_Mo_site_A": 1.37, "Bader_charge_e": -1.41}, "over_the_lowest_form_eV": {"r²SCAN": 0.0}}], "lowest_form_over_the_lowest_state_of_N_here_eV": {"r²SCAN": 1.05, "PBEsol": 0.96, "RPBE": 0.87}}, {"defect": "N as an interstitial", "searched": {"PET-MAD": {"starts": 18, "forms": 1, "paths": 10}, "r²SCAN": {"forms": 1, "paths": 1}}, "forms": [{"form": "A", "N": {"neighbours_A": {"Mo": [1.93, 1.93, 2.19, 2.19, 2.19, 2.19]}, "next_atom_beyond_those_A": 3.54, "Voronoi_volume_A3": 9.2, "Bader_charge_e": -1.54}, "over_the_lowest_form_eV": {"r²SCAN": 0.0}}], "lowest_form_over_the_lowest_state_of_N_here_eV": {"r²SCAN": 0.0, "PBEsol": 0.0, "RPBE": 0.0}, "main_hops": [{"hop": 1, "between_forms": ["A", "A"], "atoms_that_move_A": [["N", 1.57]], "N_at_the_top": {"neighbours_A": {"Mo": [1.95, 1.95, 1.95, 1.95]}, "next_atom_beyond_those_A": 2.87, "Voronoi_volume_A3": 10.0, "Bader_charge_e": -1.44}, "top_over_its_two_ends_eV": {"r²SCAN": [0.79, 0.79]}, "top_over_the_lowest_form_eV": {"r²SCAN": 0.79}}], "lowest_route_in_any_direction": {"hops_in_a_repeat": 2, "repeat_A": 3.15, "highest_hop": 1, "migration_barrier_eV": {"r²SCAN": 0.79, "PBEsol": 0.79, "RPBE": 0.68}}}], "at_the_boundary": [{"defect": "N on a site", "searched": {"PET-MAD": {"starts": 28, "forms": 12}, "r²SCAN": {"forms": 3}}, "forms": [{"form": "A", "N": {"height_A": 1.13, "neighbours_A": {"Mo": [2.04, 2.06, 2.07, 2.13, 2.14]}, "next_atom_beyond_those_A": 3.44, "Voronoi_volume_A3": 12.4, "from_the_nearest_Mo_site_A": 1.46, "Bader_charge_e": -1.44}, "over_the_lowest_form_eV": {"r²SCAN": 0.0}}], "lowest_form_over_the_lowest_state_of_N_here_eV": {"r²SCAN": 1.73, "PBEsol": 1.71, "RPBE": 1.54}}, {"defect": "N as an interstitial", "searched": {"PET-MAD": {"starts": 156, "forms": 41, "paths": 852}, "r²SCAN": {"forms": 8, "paths": 12, "further_tops_looked_at": 13}}, "forms": [{"form": "A", "N": {"height_A": 0.02, "neighbours_A": {"Mo": [2.02, 2.02, 2.06, 2.07, 2.2, 2.2]}, "next_atom_beyond_those_A": 3.31, "Voronoi_volume_A3": 9.2, "Bader_charge_e": -1.55}, "over_the_lowest_form_eV": {"r²SCAN": 0.0}}, {"form": "B", "N": {"height_A": 0.02, "neighbours_A": {"Mo": [2.01, 2.03, 2.06, 2.07, 2.2, 2.21]}, "next_atom_beyond_those_A": 3.31, "Voronoi_volume_A3": 9.3, "Bader_charge_e": -1.55}, "over_the_lowest_form_eV": {"r²SCAN": 0.02}}, {"form": "C", "N": {"height_A": 0.02, "neighbours_A": {"Mo": [1.96, 1.99, 2.08, 2.16, 2.18, 2.26]}, "next_atom_beyond_those_A": 3.23, "Voronoi_volume_A3": 9.4, "Bader_charge_e": -1.54}, "over_the_lowest_form_eV": {"r²SCAN": 0.56}}, {"form": "D", "N": {"height_A": 0.01, "neighbours_A": {"Mo": [1.96, 1.99, 2.08, 2.17, 2.18, 2.26]}, "next_atom_beyond_those_A": 3.23, "Voronoi_volume_A3": 9.4, "Bader_charge_e": -1.54}, "over_the_lowest_form_eV": {"r²SCAN": 0.58}}, {"form": "E", "N": {"height_A": 1.15, "neighbours_A": {"Mo": [1.96, 1.96, 2.15, 2.16, 2.21, 2.21]}, "next_atom_beyond_those_A": 3.54, "Voronoi_volume_A3": 9.4, "Bader_charge_e": -1.55}, "over_the_lowest_form_eV": {"r²SCAN": 0.66}}, {"form": "F", "N": {"height_A": 0.02, "neighbours_A": {"Mo": [1.95, 1.97, 2.1, 2.16, 2.21, 2.27]}, "next_atom_beyond_those_A": 3.2, "Voronoi_volume_A3": 9.4, "Bader_charge_e": -1.53}, "over_the_lowest_form_eV": {"r²SCAN": 0.74}}, {"form": "G", "N": {"height_A": 0.01, "neighbours_A": {"Mo": [1.95, 1.97, 2.1, 2.17, 2.21, 2.27]}, "next_atom_beyond_those_A": 3.19, "Voronoi_volume_A3": 9.4, "Bader_charge_e": -1.53}, "over_the_lowest_form_eV": {"r²SCAN": 0.76}}], "lowest_form_over_the_lowest_state_of_N_here_eV": {"r²SCAN": 0.0, "PBEsol": 0.0, "RPBE": 0.0}, "main_hops": [{"hop": 1, "between_forms": ["A", "F"], "atoms_that_move_A": [["N", 1.52]], "N_at_the_top": {"height_A": 0.16, "neighbours_A": {"Mo": [1.96, 1.96, 2.08, 2.19, 2.26]}, "next_atom_beyond_those_A": 2.65, "Voronoi_volume_A3": 9.9, "Bader_charge_e": -1.48}, "top_over_its_two_ends_eV": {"r²SCAN": [1.01, 0.27]}, "top_over_the_lowest_form_eV": {"r²SCAN": 1.01}}, {"hop": 2, "between_forms": ["B", "G"], "atoms_that_move_A": [["N", 1.52]], "N_at_the_top": {"height_A": 0.17, "neighbours_A": {"Mo": [1.96, 1.96, 2.09, 2.19, 2.25]}, "next_atom_beyond_those_A": 2.66, "Voronoi_volume_A3": 9.9, "Bader_charge_e": -1.49}, "top_over_its_two_ends_eV": {"r²SCAN": [1.02, 0.27]}, "top_over_the_lowest_form_eV": {"r²SCAN": 1.04}}, {"hop": 3, "between_forms": ["C", "E"], "atoms_that_move_A": [["N", 1.61]], "N_at_the_top": {"height_A": 0.57, "neighbours_A": {"Mo": [1.95, 1.97, 1.98, 2.03]}, "next_atom_beyond_those_A": 2.68, "Voronoi_volume_A3": 10.2, "Bader_charge_e": -1.44}, "top_over_its_two_ends_eV": {"r²SCAN": [1.02, 0.92]}, "top_over_the_lowest_form_eV": {"r²SCAN": 1.58}}, {"hop": 4, "between_forms": ["F", "C"], "atoms_that_move_A": [["N", 1.34]], "N_at_the_top": {"height_A": 0.04, "neighbours_A": {"Mo": [1.95, 1.96, 1.96, 1.97]}, "next_atom_beyond_those_A": 2.88, "Voronoi_volume_A3": 10.3, "Bader_charge_e": -1.44}, "top_over_its_two_ends_eV": {"r²SCAN": [0.91, 1.09]}, "top_over_the_lowest_form_eV": {"r²SCAN": 1.65}}, {"hop": 5, "between_forms": ["G", "D"], "atoms_that_move_A": [["N", 1.32]], "N_at_the_top": {"height_A": 0.01, "neighbours_A": {"Mo": [1.95, 1.96, 1.96, 1.97]}, "next_atom_beyond_those_A": 2.89, "Voronoi_volume_A3": 10.3, "Bader_charge_e": -1.44}, "top_over_its_two_ends_eV": {"r²SCAN": [0.9, 1.09]}, "top_over_the_lowest_form_eV": {"r²SCAN": 1.66}}, {"hop": 6, "between_forms": ["E", "F"], "atoms_that_move_A": [["N", 1.63]], "N_at_the_top": {"height_A": 0.57, "neighbours_A": {"Mo": [1.95, 1.95, 1.98, 1.98]}, "next_atom_beyond_those_A": 2.78, "Voronoi_volume_A3": 10.3, "Bader_charge_e": -1.43}, "top_over_its_two_ends_eV": {"r²SCAN": [1.02, 0.95]}, "top_over_the_lowest_form_eV": {"r²SCAN": 1.69}}], "lowest_route_along_[1-12]": {"hops_in_a_repeat": 6, "repeat_A": {"[1-12]": 7.72, "[1-1-1]": 0.0}, "highest_hop": 5, "migration_barrier_eV": {"r²SCAN": 1.66, "PBEsol": 1.69, "RPBE": 1.5}}, "lowest_route_along_[1-1-1]": {"hops_in_a_repeat": 3, "repeat_A": {"[1-12]": 0.0, "[1-1-1]": 2.73}, "highest_hop": 6, "migration_barrier_eV": {"r²SCAN": 1.69, "PBEsol": 1.68, "RPBE": 1.51}}}], "result": {"in the perfect crystal": {"carried_in_r²SCAN_by": "N as an interstitial", "activation_energy_eV": {"r²SCAN": 0.79, "PBEsol": 0.79, "RPBE": 0.68}}, "along [1-12]": {"carried_in_r²SCAN_by": "N as an interstitial", "activation_energy_eV": {"r²SCAN": 1.66, "PBEsol": 1.69, "RPBE": 1.5}}, "along [1-1-1]": {"carried_in_r²SCAN_by": "N as an interstitial", "activation_energy_eV": {"r²SCAN": 1.69, "PBEsol": 1.68, "RPBE": 1.51}}, "segregation_energy_eV_negative_if_bound": {"r²SCAN": -1.37, "PBEsol": -1.35, "RPBE": -1.26}, "easiest_top_over_the_lowest_state_in_the_perfect_crystal_eV": {"r²SCAN": 0.29, "PBEsol": 0.34, "RPBE": 0.24}, "easiest_direction_less_the_perfect_crystal_eV": {"r²SCAN": 0.87, "PBEsol": 0.89, "RPBE": 0.81}, "agreement": "The methods agree on the sign. In r²SCAN, PBEsol and RPBE the activation energy is higher along the boundary. They span 0.08 eV, or 9% of the largest.", "with_the_segregation_energy_counted": {"about": "That difference plus the segregation energy is the change in the activation energy of the flux of N, while it's dilute and in equilibrium with the perfect crystal. A strongly bound one soon fills its sites, and then gains less.", "easiest_direction_less_the_perfect_crystal_eV": {"r²SCAN": -0.5, "PBEsol": -0.46, "RPBE": -0.44}, "agreement": "The methods agree on the sign. In r²SCAN, PBEsol and RPBE that flux has a lower activation energy along the boundary. They span 0.06 eV, or 12% of the largest."}, "log10_rates": {"about": "The common logarithm of (kT/h) exp(−E/kT), per second, with that activation energy as E. The prefactor is assumed, and entropies and correlation are left out, so it may be off by a few powers of ten.", "at_100_C": {"easiest direction": {"r²SCAN": -9.5, "PBEsol": -9.8, "RPBE": -7.4, "spread": 2.4}, "perfect crystal": {"r²SCAN": 2.2, "PBEsol": 2.2, "RPBE": 3.7, "spread": 1.5}}, "at_400_C": {"easiest direction": {"r²SCAN": 0.7, "PBEsol": 0.6, "RPBE": 1.9, "spread": 1.3}, "perfect crystal": {"r²SCAN": 7.2, "PBEsol": 7.2, "RPBE": 8.1, "spread": 0.9}}}}, "structures": {"of": "N as an interstitial, at the boundary, relaxed in r²SCAN", "cell_A": [[7.7178, 5.4573, 0.0], [-7.7178, 5.4573, 0.0], [-1.2939, -1.0299, 29.1011]], "boundary_at_z_A": 14.55, "symbols": "Mo Mo Mo Mo Mo Mo Mo Mo Mo Mo Mo Mo Mo Mo Mo Mo Mo Mo Mo Mo Mo Mo Mo Mo Mo Mo Mo Mo Mo Mo Mo Mo Mo Mo Mo Mo Mo Mo Mo Mo Mo Mo Mo Mo Mo Mo Mo Mo Mo Mo Mo Mo Mo Mo Mo Mo Mo Mo Mo Mo Mo Mo Mo Mo Mo Mo Mo Mo Mo Mo Mo Mo Mo Mo Mo Mo Mo Mo Mo Mo Mo Mo Mo Mo Mo Mo Mo Mo Mo Mo Mo Mo Mo Mo Mo Mo Mo Mo Mo Mo Mo Mo Mo Mo Mo Mo Mo Mo Mo Mo Mo Mo Mo Mo Mo Mo Mo Mo Mo Mo Mo Mo Mo Mo Mo Mo Mo Mo Mo Mo Mo Mo Mo Mo Mo Mo Mo Mo Mo Mo Mo Mo Mo Mo Mo Mo Mo Mo Mo Mo Mo Mo Mo Mo Mo Mo N", "lowest_form_A": [[3.86, 1.38, 0.01], [6.44, 2.28, 0.08], [1.28, 0.44, 0.08], [3.84, 1.32, 26.81], [1.29, -0.52, 26.82], [6.42, 0.38, 26.88], [3.86, 4.11, 0.01], [6.44, 5.01, 0.08], [1.28, 3.16, 0.08], [3.84, 4.05, 26.81], [1.29, 2.2, 26.82], [6.42, 3.11, 26.88], [3.86, 6.83, 0.01], [6.44, 7.74, 0.08], [1.28, 5.89, 0.08], [3.84, 6.77, 26.81], [1.29, 4.93, 26.82], [6.42, 5.84, 26.88], [3.86, 9.56, 0.01], [6.44, 10.47, 0.08], [1.28, 8.62, 0.08], [3.84, 9.5, 26.81], [1.29, 7.66, 26.82], [6.42, 8.56, 26.88], [5.14, 0.45, 2.27], [2.57, 2.28, 2.27], [-0.0, 1.36, 2.28], [3.85, 1.36, 4.49], [1.28, 0.45, 4.49], [6.42, 2.27, 4.49], [5.12, 0.45, 6.72], [-0.02, 1.36, 6.72], [2.56, 2.27, 6.72], [1.26, 0.44, 8.94], [6.4, 2.26, 8.94], [3.84, 1.36, 8.95], [-0.02, 1.36, 11.15], [2.54, 2.27, 11.16], [5.11, 0.45, 11.18], [6.42, -0.43, 13.38], [1.19, 0.31, 13.28], [3.82, 1.39, 13.46], [0.04, 1.36, 15.66], [5.16, -0.51, 15.76], [2.66, 0.27, 15.84], [6.45, 0.4, 17.96], [1.3, -0.51, 17.96], [3.88, 1.32, 17.97], [0.01, 1.31, 20.17], [2.59, 0.4, 20.18], [5.16, -0.5, 20.18], [1.29, -0.52, 22.4], [3.87, 1.31, 22.4], [6.44, 0.4, 22.41], [2.57, 0.4, 24.61], [-0.0, 1.31, 24.62], [5.15, -0.52, 24.62], [5.14, 3.18, 2.27], [2.57, 5.0, 2.27], [-0.0, 4.09, 2.28], [3.85, 4.09, 4.49], [1.28, 3.18, 4.49], [6.42, 5.0, 4.49], [5.13, 3.18, 6.72], [-0.02, 4.09, 6.72], [2.56, 5.0, 6.72], [1.27, 3.18, 8.94], [6.41, 5.0, 8.94], [3.84, 4.09, 8.95], [-0.03, 4.1, 11.14], [2.55, 5.0, 11.18], [5.12, 3.17, 11.18], [6.42, 2.28, 13.37], [1.25, 3.2, 13.34], [3.86, 4.13, 13.44], [-0.01, 4.11, 15.69], [5.16, 2.24, 15.76], [2.61, 3.17, 15.79], [6.45, 3.14, 17.95], [1.31, 2.23, 17.97], [3.89, 4.06, 17.98], [0.01, 4.04, 20.17], [2.58, 3.13, 20.18], [5.16, 2.22, 20.18], [1.29, 2.22, 22.4], [3.87, 4.04, 22.4], [6.44, 3.12, 22.41], [2.57, 3.13, 24.61], [-0.0, 4.04, 24.62], [5.15, 2.21, 24.62], [5.14, 5.91, 2.27], [2.57, 7.73, 2.27], [-0.0, 6.82, 2.28], [3.85, 6.82, 4.49], [1.28, 5.9, 4.49], [6.42, 7.73, 4.49], [5.12, 5.91, 6.72], [-0.02, 6.82, 6.72], [2.56, 7.72, 6.72], [1.27, 5.9, 8.94], [6.41, 7.73, 8.94], [3.84, 6.82, 8.95], [-0.02, 6.82, 11.16], [2.55, 7.72, 11.17], [5.12, 5.9, 11.16], [6.41, 4.99, 13.36], [1.26, 5.9, 13.38], [3.85, 6.81, 13.45], [0.0, 6.79, 15.68], [5.16, 4.98, 15.75], [2.59, 5.86, 15.75], [6.46, 5.87, 17.94], [1.3, 4.96, 17.95], [3.88, 6.77, 17.97], [0.01, 6.77, 20.17], [2.58, 5.86, 20.18], [5.16, 4.96, 20.18], [1.29, 4.94, 22.4], [3.87, 6.77, 22.4], [6.44, 5.86, 22.41], [2.57, 5.86, 24.61], [-0.0, 6.76, 24.62], [5.15, 4.94, 24.62], [5.14, 8.64, 2.27], [2.57, 10.46, 2.27], [-0.0, 9.55, 2.28], [3.85, 9.55, 4.49], [1.28, 8.63, 4.49], [6.42, 10.46, 4.49], [5.13, 8.64, 6.72], [-0.02, 9.54, 6.72], [2.56, 10.45, 6.72], [1.27, 8.63, 8.94], [6.41, 10.46, 8.94], [3.84, 9.54, 8.95], [-0.04, 9.52, 11.13], [2.56, 10.45, 11.16], [5.12, 8.64, 11.18], [6.42, 7.75, 13.37], [1.27, 8.59, 13.37], [3.84, 9.54, 13.44], [0.01, 9.51, 15.68], [5.15, 7.7, 15.75], [2.59, 8.55, 15.76], [6.45, 8.58, 17.95], [1.3, 7.68, 17.96], [3.89, 9.48, 17.99], [0.01, 9.5, 20.17], [2.58, 8.58, 20.18], [5.17, 7.68, 20.18], [1.29, 7.67, 22.4], [3.87, 9.5, 22.41], [6.44, 8.58, 22.41], [2.57, 8.58, 24.61], [-0.0, 9.49, 24.62], [5.15, 7.67, 24.62], [1.93, 1.67, 14.57]], "top_of_the_easiest_route_A": [[3.86, 1.38, 0.01], [6.44, 2.28, 0.08], [1.28, 0.44, 0.08], [3.84, 1.32, 26.81], [1.29, -0.52, 26.82], [6.42, 0.38, 26.88], [3.86, 4.11, 0.01], [6.44, 5.01, 0.08], [1.28, 3.16, 0.08], [3.84, 4.05, 26.81], [1.29, 2.2, 26.82], [6.42, 3.11, 26.88], [3.86, 6.83, 0.01], [6.44, 7.74, 0.08], [1.28, 5.89, 0.08], [3.84, 6.77, 26.81], [1.29, 4.93, 26.82], [6.42, 5.84, 26.88], [3.86, 9.56, 0.01], [6.44, 10.47, 0.08], [1.28, 8.62, 0.08], [3.84, 9.5, 26.81], [1.29, 7.66, 26.82], [6.42, 8.56, 26.88], [5.14, 0.45, 2.27], [2.58, 2.27, 2.26], [0.0, 1.36, 2.28], [3.86, 1.36, 4.48], [1.29, 0.44, 4.49], [6.43, 2.27, 4.49], [5.14, 0.45, 6.71], [0.0, 1.35, 6.71], [2.58, 2.26, 6.71], [1.29, 0.44, 8.94], [6.43, 2.27, 8.93], [3.86, 1.35, 8.94], [-0.0, 1.34, 11.15], [2.57, 2.26, 11.17], [5.13, 0.44, 11.13], [6.36, -0.58, 13.24], [1.28, 0.44, 13.37], [3.88, 1.34, 13.45], [-0.01, 1.27, 15.69], [5.12, -0.48, 15.76], [2.6, 0.39, 15.75], [6.43, 0.4, 17.97], [1.29, -0.5, 17.96], [3.86, 1.32, 17.98], [-0.0, 1.31, 20.18], [2.57, 0.4, 20.18], [5.15, -0.5, 20.18], [1.28, -0.51, 22.41], [3.86, 1.31, 22.41], [6.43, 0.4, 22.42], [2.57, 0.4, 24.61], [-0.01, 1.31, 24.62], [5.14, -0.52, 24.63], [5.14, 3.18, 2.26], [2.58, 5.0, 2.27], [0.0, 4.09, 2.28], [3.86, 4.08, 4.48], [1.29, 3.17, 4.49], [6.43, 5.0, 4.49], [5.14, 3.18, 6.71], [0.0, 4.08, 6.71], [2.58, 4.99, 6.71], [1.29, 3.16, 8.93], [6.43, 4.99, 8.94], [3.86, 4.08, 8.94], [0.01, 4.07, 11.13], [2.59, 4.98, 11.14], [5.14, 3.16, 11.18], [6.42, 2.3, 13.37], [1.3, 3.12, 13.36], [3.84, 4.07, 13.45], [0.0, 3.92, 15.8], [5.13, 2.27, 15.77], [2.58, 3.09, 15.77], [6.42, 3.16, 17.98], [1.3, 2.21, 17.98], [3.85, 4.04, 17.98], [-0.0, 4.04, 20.18], [2.57, 3.13, 20.18], [5.14, 2.22, 20.19], [1.28, 2.21, 22.41], [3.86, 4.04, 22.41], [6.43, 3.13, 22.42], [2.57, 3.13, 24.61], [-0.01, 4.04, 24.63], [5.14, 2.21, 24.62], [5.14, 5.9, 2.26], [2.58, 7.73, 2.26], [0.0, 6.82, 2.28], [3.86, 6.81, 4.48], [1.29, 5.9, 4.49], [6.43, 7.73, 4.49], [5.14, 5.9, 6.71], [0.0, 6.81, 6.71], [2.58, 7.72, 6.71], [1.29, 5.9, 8.93], [6.43, 7.72, 8.94], [3.86, 6.8, 8.93], [-0.01, 6.81, 11.14], [2.59, 7.74, 11.14], [5.14, 5.89, 11.17], [6.44, 4.98, 13.37], [1.36, 6.0, 13.26], [3.9, 6.81, 13.43], [0.0, 6.92, 15.81], [5.12, 4.97, 15.75], [2.6, 5.84, 15.77], [6.43, 5.86, 17.96], [1.29, 4.96, 17.97], [3.86, 6.77, 17.96], [-0.0, 6.77, 20.18], [2.57, 5.86, 20.19], [5.14, 4.96, 20.18], [1.28, 4.94, 22.41], [3.86, 6.77, 22.41], [6.43, 5.85, 22.42], [2.57, 5.85, 24.61], [-0.01, 6.76, 24.63], [5.14, 4.94, 24.62], [5.14, 8.63, 2.26], [2.58, 10.46, 2.26], [0.0, 9.54, 2.28], [3.86, 9.54, 4.48], [1.29, 8.63, 4.49], [6.43, 10.45, 4.49], [5.14, 8.63, 6.71], [0.0, 9.54, 6.71], [2.57, 10.45, 6.71], [1.29, 8.63, 8.94], [6.43, 10.44, 8.93], [3.86, 9.54, 8.93], [0.0, 9.54, 11.15], [2.58, 10.45, 11.17], [5.13, 8.6, 11.14], [6.44, 7.7, 13.37], [1.28, 8.63, 13.38], [3.82, 9.52, 13.43], [0.01, 9.56, 15.69], [5.13, 7.69, 15.75], [2.59, 8.58, 15.76], [6.43, 8.58, 17.97], [1.29, 7.7, 17.98], [3.86, 9.5, 17.96], [-0.0, 9.5, 20.18], [2.57, 8.59, 20.19], [5.14, 7.68, 20.19], [1.28, 7.67, 22.41], [3.86, 9.5, 22.41], [6.43, 8.58, 22.41], [2.57, 8.58, 24.61], [-0.01, 9.49, 24.62], [5.14, 7.67, 24.62], [7.7, -0.03, 14.54]]}, "run_times": ["search for forms and paths on the learned potential PET-MAD, 15 runs (128 to 157 atoms): 2 to 2,419 s each on 8 vCPUs (AMD EPYC, Intel Xeon).", "search for forms and paths on the learned potential PET-MAD (157 atoms): 5,077 s on 16 vCPUs (Intel Xeon).", "r²SCAN relaxations of forms, paths and saddles in the DFT code, 28 runs (156 to 157 atoms): 221 to 2,914 s each on 16 vCPUs (AMD EPYC, Intel Xeon).", "r²SCAN single point, with a search for lower electronic states, in the DFT code, 18 runs (128 to 157 atoms): 36 to 83 s each on one H100.", "PBEsol stresses of the perfect crystal, for its lattice, in the DFT code (1 atoms): 5 s on 16 vCPUs (AMD EPYC).", "PBEsol single point, with a search for lower electronic states, in the DFT code, 10 runs (128 to 157 atoms): 30 to 46 s each on one H100.", "RPBE stresses of the perfect crystal, for its lattice, in the DFT code (1 atoms): 4 s on 16 vCPUs (AMD EPYC).", "RPBE single point, with a search for lower electronic states, in the DFT code, 10 runs (128 to 157 atoms): 18 to 39 s each on one H100.", "r²SCAN relaxations of forms, paths and saddles in the DFT code, 3 runs (128 to 129 atoms): 866 to 1,011 s each on 8 vCPUs (Intel Xeon).", "r²SCAN single point, with a search for lower electronic states, in the DFT code (128 atoms): 387 s on 16 vCPUs (AMD EPYC).", "PBEsol single point, with a search for lower electronic states, in the DFT code (128 atoms): 217 s on 16 vCPUs (AMD EPYC).", "RPBE single point, with a search for lower electronic states, in the DFT code (128 atoms): 160 s on 16 vCPUs (AMD EPYC)."]}